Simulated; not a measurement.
{"formula": "Mg4IrCu", "space_group": "I422", "property": "orbital make-up of the electronic states", "method": {"name": "r²SCAN, with Löwdin's projections of the states", "program": "our DFT code", "known_error": "In our tests on 61 crystals, our DFT code and VASP agreed within 0.05 eV on a centre and 1 point on a share nine times in ten, but another choice of orbitals often changes a share by 10 to 60% of itself, and typically moves a centre by 0.1 eV, or by 0.3 for an early metal's d and 0.7 for a metal's p."}, "notes": ["Our DFT code projects the states on free atoms' orbitals, made orthogonal by Löwdin's method, and our own script averages over energy, so counts and shares are approximate.", "A shell's centre is the mean energy of the middle 80% of its filled states, over all its element's atoms, and its marks are the means around their 10% and 90% points. Its count includes its share of the bonds, so a formally empty shell has one too.", "Energies are from the Fermi level, and states are counted down to −12 eV. A shell may have gaps between its marks, so its centre is a mean and needn't be a level. Weight in a distant band can pull a mark far out, and the centre too.", "Densities of states are of both spins, and are converged to about 5%, except beside narrow peaks and in dips. Those at the Fermi level are averaged over about 0.1 eV, so beside a steep edge they take in its tail.", "These states are calculated without spin–orbit coupling, which would split Ir 5d."], "caution": "Some of these results are doubtful; see the notes after them.", "structure": {"cell": {"a": 6.331, "c": 5.376}, "sites": [["Mg", "8j", 0.1774, 0.6774, 0.25], ["Ir", "2a", 0, 0, 0], ["Cu", "2b", 0, 0, 0.5]], "relaxed_in": "r²SCAN", "starting_structure": "a guess, made by putting other elements into another crystal's structure, and relaxing or resizing it with learned potentials"}, "values": {"filled_shells": {"Ir 5d": {"electrons_per_atom": 8.8, "centre_eV": -2.48, "lower_mark_eV": -3.9, "upper_mark_eV": -1.4}, "Cu 3d": {"electrons_per_atom": 9.8, "centre_eV": -3.31, "lower_mark_eV": -3.9, "upper_mark_eV": -2.2}}, "states_at_the_fermi_level_per_eV_per_atom": 0.18, "mean_states_per_eV_per_atom_in_ranges_from_the_fermi_level": {"−1.5 to 0 eV": 0.39, "−0.3 to 0 eV": 0.22, "0 to 0.3 eV": 0.22, "0 to 1.5 eV": 0.34}, "shares_at_the_fermi_level_percent": {"Ir 5d": 21, "Cu 3d": 2, "the rest": 77}, "states_at_the_fermi_level_per_eV_per_atom_of_its_element": {"Ir 5d": 0.23, "Cu 3d": 0.02}}, "ground_state": {"method": "r²SCAN", "program": "our DFT code", "energy_above_hull_meV_per_atom": 0, "magnetic_order": "none"}, "notes_on_the_results": {"notes": ["Within 1.5 eV of the Fermi level the density of states, per eV and atom and averaged over about 0.1 eV, is highest (0.64) at the lower end of that range. Within 1.5 eV of the Fermi level it is lowest (0.15) at +0.05 eV.", "The rest of the states lies in shells that aren't named, such as most elements' outer s, or in no orbital, as between the atoms. At the Fermi level it is so large that the named shells are a poor description. Most metals' empty p shells aren't projected on, so their neighbours' counts and shares take in part of that weight."]}, "run_times": {"this_property": ["Our DFT code, r²SCAN single point with density of states (6 atoms, 9×9×9 k-mesh, 16×16×16 k-mesh for the density of states): 18 s on 16 vCPUs (AMD EPYC)."]}}